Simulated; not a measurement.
{"series": "On fluorinated β-Ga₂O₃(010), with 11.6 F per nm², one Ga atom takes one CO after another", "what_changes": "their number", "about": "These values are gathered from the members' own records, and the series may have further members that aren't given here. A pair of members is compared in the methods that have both. The methods disagree on it if two put it in opposite orders, each by more than any stated margin, and it's otherwise too close to tell if one is within that margin. Signs are counted likewise. A percentage is null where the mean size is within the margin. Agreement between methods doesn't show that they're right.", "quantities": [{"quantity": "the energy to take up the last ligand, in eV", "methods_and_checks": ["A model of a step in thermal atomic layer etching. Materials and reagents are varied systematically, so this pair needn't be a known or workable etch. Each value is the energy of its equation's right side less the left, so a large positive one is a very unfavourable step. What isn't in square brackets is a gas. Each gas is the one written molecule, though some would condense or form dimers, as those of Al and Ga do strongly. Plane-wave PAW DFT, with no zero-point terms. Learned potentials proposed the structures, r²SCAN+rVV10 converged them, and any other method is a single point on those. RPBE has no dispersion term, so can put a state that dispersion binds, as it does a large adsorbed molecule, far too high. This sort of step hasn't been checked against measurements on surfaces. With two or more ligands on the atom, one search alone can miss a far lower form. "], "members": [{"member": "1", "note": "[surface] + CO → [Ga with 1 CO]. The whole face can rebuild to a lower form.", "r²SCAN+rVV10": -0.84, "HSE06-D3(BJ)": -0.75, "rev-vdW-DF2": -0.69, "RPBE": -0.3, "ωB97M-V": -0.71}, {"member": "2", "note": "[Ga with 1 CO] + CO → [Ga with 2 CO]. By a learned potential, the surface with 2 CO on its Ga atom is metastable by about 1.1 eV. The whole face can rebuild to a lower form.", "r²SCAN+rVV10": 0.18, "HSE06-D3(BJ)": 0.29, "rev-vdW-DF2": 0.32, "RPBE": 0.86, "ωB97M-V": 0.42}], "agreement": {"margin": 0.03, "all methods but RPBE": {"on_each_member's_sign": {"agree": 2, "disagree": 0}, "on_each_pair's_order": {"agree": 1, "disagree": 0}}, "all methods": {"on_each_member's_sign": {"agree": 2, "disagree": 0}, "on_each_pair's_order": {"agree": 1, "disagree": 0}}, "HSE06-D3(BJ) against r²SCAN+rVV10": {"on_each_member's_sign": {"agree": 2, "disagree": 0}, "on_each_pair's_order": {"agree": 1, "disagree": 0}, "mean_difference": 0.1, "mean_absolute_difference_as_percent_of_the_mean_size": 19.6, "mean_absolute_difference_in_changes_between_members_as_percent_of_their_mean_size": 2.0}, "rev-vdW-DF2 against r²SCAN+rVV10": {"on_each_member's_sign": {"agree": 2, "disagree": 0}, "on_each_pair's_order": {"agree": 1, "disagree": 0}, "mean_difference": 0.145, "mean_absolute_difference_as_percent_of_the_mean_size": 28.4, "mean_absolute_difference_in_changes_between_members_as_percent_of_their_mean_size": 1.0}, "ωB97M-V against r²SCAN+rVV10": {"on_each_member's_sign": {"agree": 2, "disagree": 0}, "on_each_pair's_order": {"agree": 1, "disagree": 0}, "mean_difference": 0.185, "mean_absolute_difference_as_percent_of_the_mean_size": 36.3, "mean_absolute_difference_in_changes_between_members_as_percent_of_their_mean_size": 10.8}, "RPBE against r²SCAN+rVV10": {"on_each_member's_sign": {"agree": 2, "disagree": 0}, "on_each_pair's_order": {"agree": 1, "disagree": 0}, "mean_difference": 0.61, "mean_absolute_difference_as_percent_of_the_mean_size": 119.6, "mean_absolute_difference_in_changes_between_members_as_percent_of_their_mean_size": 13.7}}}, {"quantity": "the energy for the atom to leave with its ligands, in eV", "methods_and_checks": ["A model of a step in thermal atomic layer etching. Materials and reagents are varied systematically, so this pair needn't be a known or workable etch. Each value is the energy of its equation's right side less the left, so a large positive one is a very unfavourable step. What isn't in square brackets is a gas. Each gas is the one written molecule, though some would condense or form dimers, as those of Al and Ga do strongly. Plane-wave PAW DFT, with no zero-point terms. Learned potentials proposed the structures, r²SCAN+rVV10 converged them, and any other method is a single point on those. RPBE has no dispersion term, so can put a state that dispersion binds, as it does a large adsorbed molecule, far too high. This sort of step hasn't been checked against measurements on surfaces. With two or more ligands on the atom, one search alone can miss a far lower form. "], "members": [{"member": "1", "note": "[Ga with 1 CO] → [vacancy] + GaF₃(CO). In r²SCAN+rVV10 the vacancy can heal by 1.2 eV. The whole face can rebuild to a lower form.", "r²SCAN+rVV10": 5.2, "HSE06-D3(BJ)": 4.55, "rev-vdW-DF2": 4.18, "RPBE": 2.17, "ωB97M-V": 5.1}, {"member": "2", "note": "[Ga with 2 CO] → [vacancy] + GaF₃(CO)₂. By a learned potential, the surface with 2 CO on its Ga atom is metastable by about 1.1 eV. In r²SCAN+rVV10 the vacancy can heal by 1.2 eV. The whole face can rebuild to a lower form.", "r²SCAN+rVV10": 4.62, "HSE06-D3(BJ)": 3.93, "rev-vdW-DF2": 3.57, "RPBE": 1.16, "ωB97M-V": 4.36}], "agreement": {"margin": 0.03, "all methods but RPBE": {"on_each_member's_sign": {"agree": 2, "disagree": 0}, "on_each_pair's_order": {"agree": 1, "disagree": 0}}, "all methods": {"on_each_member's_sign": {"agree": 2, "disagree": 0}, "on_each_pair's_order": {"agree": 1, "disagree": 0}}, "HSE06-D3(BJ) against r²SCAN+rVV10": {"on_each_member's_sign": {"agree": 2, "disagree": 0}, "on_each_pair's_order": {"agree": 1, "disagree": 0}, "mean_difference": -0.67, "mean_absolute_difference_as_percent_of_the_mean_size": 13.6, "mean_absolute_difference_in_changes_between_members_as_percent_of_their_mean_size": 6.9}, "rev-vdW-DF2 against r²SCAN+rVV10": {"on_each_member's_sign": {"agree": 2, "disagree": 0}, "on_each_pair's_order": {"agree": 1, "disagree": 0}, "mean_difference": -1.04, "mean_absolute_difference_as_percent_of_the_mean_size": 21.1, "mean_absolute_difference_in_changes_between_members_as_percent_of_their_mean_size": 5.2}, "ωB97M-V against r²SCAN+rVV10": {"on_each_member's_sign": {"agree": 2, "disagree": 0}, "on_each_pair's_order": {"agree": 1, "disagree": 0}, "mean_difference": -0.18, "mean_absolute_difference_as_percent_of_the_mean_size": 3.7, "mean_absolute_difference_in_changes_between_members_as_percent_of_their_mean_size": 27.6}, "RPBE against r²SCAN+rVV10": {"on_each_member's_sign": {"agree": 2, "disagree": 0}, "on_each_pair's_order": {"agree": 1, "disagree": 0}, "mean_difference": -3.25, "mean_absolute_difference_as_percent_of_the_mean_size": 66.1, "mean_absolute_difference_in_changes_between_members_as_percent_of_their_mean_size": 74.1}}}, {"quantity": "the energy of the whole removal from this site, in eV", "methods_and_checks": ["A model of a step in thermal atomic layer etching. Materials and reagents are varied systematically, so this pair needn't be a known or workable etch. Each value is the energy of its equation's right side less the left, so a large positive one is a very unfavourable step. What isn't in square brackets is a gas. Each gas is the one written molecule, though some would condense or form dimers, as those of Al and Ga do strongly. Plane-wave PAW DFT, with no zero-point terms. Learned potentials proposed the structures, r²SCAN+rVV10 converged them, and any other method is a single point on those. RPBE has no dispersion term, so can put a state that dispersion binds, as it does a large adsorbed molecule, far too high. This sort of step hasn't been checked against measurements on surfaces. With two or more ligands on the atom, one search alone can miss a far lower form. "], "members": [{"member": "1", "note": "[surface] + CO → [vacancy] + GaF₃(CO). In r²SCAN+rVV10 the vacancy can heal by 1.2 eV. The whole face can rebuild to a lower form.", "r²SCAN+rVV10": 4.36, "HSE06-D3(BJ)": 3.8, "rev-vdW-DF2": 3.49, "RPBE": 1.87, "ωB97M-V": 4.4}, {"member": "2", "note": "[surface] + 2 CO → [vacancy] + GaF₃(CO)₂. In r²SCAN+rVV10 the vacancy can heal by 1.2 eV. The whole face can rebuild to a lower form.", "r²SCAN+rVV10": 3.96, "HSE06-D3(BJ)": 3.47, "rev-vdW-DF2": 3.19, "RPBE": 1.72, "ωB97M-V": 4.07}], "agreement": {"margin": 0.03, "all methods but RPBE": {"on_each_member's_sign": {"agree": 2, "disagree": 0}, "on_each_pair's_order": {"agree": 1, "disagree": 0}}, "all methods": {"on_each_member's_sign": {"agree": 2, "disagree": 0}, "on_each_pair's_order": {"agree": 1, "disagree": 0}}, "HSE06-D3(BJ) against r²SCAN+rVV10": {"on_each_member's_sign": {"agree": 2, "disagree": 0}, "on_each_pair's_order": {"agree": 1, "disagree": 0}, "mean_difference": -0.525, "mean_absolute_difference_as_percent_of_the_mean_size": 12.6, "mean_absolute_difference_in_changes_between_members_as_percent_of_their_mean_size": 17.5}, "rev-vdW-DF2 against r²SCAN+rVV10": {"on_each_member's_sign": {"agree": 2, "disagree": 0}, "on_each_pair's_order": {"agree": 1, "disagree": 0}, "mean_difference": -0.82, "mean_absolute_difference_as_percent_of_the_mean_size": 19.7, "mean_absolute_difference_in_changes_between_members_as_percent_of_their_mean_size": 25.0}, "ωB97M-V against r²SCAN+rVV10": {"on_each_member's_sign": {"agree": 2, "disagree": 0}, "on_each_pair's_order": {"agree": 1, "disagree": 0}, "mean_difference": 0.075, "mean_absolute_difference_as_percent_of_the_mean_size": 1.8, "mean_absolute_difference_in_changes_between_members_as_percent_of_their_mean_size": 17.5}, "RPBE against r²SCAN+rVV10": {"on_each_member's_sign": {"agree": 2, "disagree": 0}, "on_each_pair's_order": {"agree": 1, "disagree": 0}, "mean_difference": -2.37, "mean_absolute_difference_as_percent_of_the_mean_size": 56.9, "mean_absolute_difference_in_changes_between_members_as_percent_of_their_mean_size": 62.5}}}]}